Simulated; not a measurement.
{"formula": "Fr2RbInI6", "space_group": "Fm-3m", "property": "Bader charges", "method": {"name": "r²SCAN+rVV10, with Bader's analysis of the density", "program": "our DFT code", "known_error": "In our tests on over 100 crystals, our DFT code's and VASP's mean charges of an element differed by 0.01 e in the median, and by about 0.3 e at most, in perchlorates, where our DFT code's match a calculation with all the electrons."}, "notes": ["A Bader charge is not an oxidation state: in a salt it's usually smaller, and in an alloy it also counts how the atoms share the space.", "Our own script averages the atoms' charges, and gives any maximum of the density on a bond between two like atoms of a non-metal or metalloid to those atoms.", "The values leave out spin–orbit coupling.", "The remaining notes are on the crystal's structure and ground state.", "Nearly all the compounds of Fr from which the hull is built are copies of like elements' compounds, so a missing competing phase is likelier than usual.", "The gap of a halide in r²SCAN+rVV10 is typically 25 to 35% too narrow, by our tests.", "With spin–orbit coupling a gap in r²SCAN+rVV10 is usually too narrow, so it needn't be nearer the real one than the gap without."], "values": {"mean_charges_e": {"Fr": 0.87, "Rb": 0.79, "In": 1.28, "I": -0.64}, "mean_basin_volumes_Å3": {"Fr": 52.3, "Rb": 26.3, "In": 17.0, "I": 56.4}}, "structure": {"cell": {"a": 12.544}, "sites": [["Fr", "8c", 0.25, 0.25, 0.25], ["Rb", "4a", 0, 0, 0], ["In", "4b", 0.5, 0.5, 0.5], ["I", "24e", 0.269, 0, 0]], "relaxed_in": "r²SCAN+rVV10", "starting_structure": "a guess, made by putting other elements into another crystal's structure, with its cell estimated from like compounds, by learned potentials and a fit to DFT's volumes"}, "ground_state": {"method": "r²SCAN+rVV10", "program": "our DFT code", "energy_above_hull_meV_per_atom": 55, "magnetic_order": "none"}, "run_times": {"this_property": ["Our DFT code, r²SCAN+rVV10 single point with Bader charges (10 atoms, 5×5×5 k-mesh): 1.7 min on 4 vCPUs (Intel Xeon)."]}}